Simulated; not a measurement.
{"property": "binding of a point defect to a dislocation", "host": "Mo", "host_structure": "bcc", "dislocation": "1/2⟨111⟩ 71° mixed dislocation", "burgers_vector": "1/2⟨111⟩, 2.71 Å long", "line": "⟨111⟩", "glide_plane": "{110}", "defect": "Nb in place of Mo", "series": ["Substitutes for Mo, and its vacancy, at the 1/2⟨111⟩ 71° mixed dislocation in Mo, by defect", "Nb in place of Mo at the dislocations of Mo, by dislocation", "Substitutional Nb at the 1/2⟨111⟩ 71° mixed dislocation in bcc elements, by host"], "definition": "The defect's energy in the perfect crystal less that at its best place found at the core, each over the same cell without it, so that a positive value means attraction. The defect is defined by the atoms added and removed, and may take any shape.", "cell": "A periodic cell of 609 atoms, 8.1 Å long along the line, has two straight dislocations of opposite sign. Each lies 22 Å from the nearest other, and the cell was strained to cancel its mean normal stresses across the line, which leaves shear stresses of up to 0.6 GPa. One dislocation takes the defect.", "method": "Plane-wave PAW DFT in our DFT code, at 0 K, with no vibrations or spin–orbit coupling. Every run has a cutoff of 330 eV (the middle of its fade, and below the program's default for many elements) and Gaussian smearing of 0.25 eV. PBEsol relaxed the structures, at its own lattice. The values in r²SCAN and RPBE are single points on those, scaled to each one's own volume. Each supercell's energy follows our DFT code's search for lower electronic states, magnetic ones included. The reference is a perfect supercell of 216 atoms with the same length along the line. Forces are under 0.02 eV/Å, with the atoms over 11 Å across the line from the defect held, on a 1×1×2 k-mesh that is shifted by a quarter step. Half-shifted meshes of 2×2×8 and 3×3×8 in the two cells, run from the same moments with no new search, change PBEsol's binding by +0.05 eV, which is added to each method's value. They also decide between places within 0.08 eV.", "search": "At the core the learned potential PET-MAD made 33 relaxations, from unlike sites and from random leaps. DFT relaxed 5 structures: the lowest of those and some sites picked for their strain or bonding. The perfect crystal was searched likewise, with 1 in DFT.", "known_errors": "This kind of calculation narrowly missed its check against measurements. r²SCAN gave 9 of 13 bindings within a factor of 1.5 (median error 18%), while H in Al, N in Fe, O in Ta and Ag in Al were 36 to 70% too weak. Differences between like cases had 13 of 16 signs right, but a median error of 53%, where 50% was allowed. That covers only the hosts Al, Fe, Ni, Cu, Ag, Ta and W. In a test with embedded-atom potentials, this cell bound a vacancy 9% more strongly in W and 9% more strongly in Fe than a cell over twice as wide. In 5 DFT repeats, a line at least half as long again changed the binding by 0.015 eV (3%) on average. In 11 random cases, a search twice as wide and from another seed changed none by over 0.03 eV (3%). On nine bindings in Al, Cu, Mo and W, eight of them in smaller cells, r²SCAN in VASP differed by 0.012 eV (2%) on average, and by at most 0.035 eV (9%). On 27 in Al, Nb and Ta it differed by 0.029 eV (4%) on average, and most for Fe, whose moments differed too: by 0.12 eV (14%) in Ta, and by 0.23 eV in Nb, where our DFT code found no binding. In 58 tests of r²SCAN, PBEsol and RPBE on small cells, these settings gave forces within 0.5% of those at 600 eV with the default cores.", "binding_energy_eV": {"PBEsol": 0.23, "r²SCAN": 0.27, "RPBE": 0.24}, "agreement": "All find attraction. They span 0.04 eV, or 16% of their mean size.", "by_place": {"about": "PBEsol's binding at each unlike place that it relaxed, on the relaxations' mesh, plus the finer meshes' change of the best place's binding. So the other rows can be 0.1 eV off.", "columns": ["x from the core's middle (Å)", "y", "the clean site's volume (% over the crystal's)", "nearest atoms", "binding (eV)"], "rows": [[-1.4, 1.9, 12.4, "12 Mo at 2.71–3.32 Å", 0.23], [-4.2, 2.0, 4.0, "14 Mo at 2.69–3.29 Å", 0.1], [-18.5, 0.2, 0.0, "14 Mo at 2.72–3.14 Å", 0.04, "between the dislocations"], [0.0, -2.8, -4.9, "14 Mo at 2.60–3.10 Å", -0.14], [1.2, -0.4, -3.1, "10 Mo at 2.47–3.05 Å", -0.3]]}, "structures_in_PBEsol": {"about": "Of the main states. Atoms are given in Å from the guest, with z along the line, and at the core y normal to {110}. The crystal's nearest neighbours are 2.71 Å apart. A Löwdin charge depends on its basis, and suits only a comparison of the two places.", "clean_core": {"atoms_unlike_the_crystal's_by_common_neighbour_analysis_in_2.71_ang_of_line": {"other": 4}}, "at_the_core": {"ang_from_the_core's_middle": 2.4, "side": "away from the extra half-plane (stretched)", "clean_site's_Voronoi_volume_percent_over_the_crystal's": 12.4, "nearest_atoms": "12 Mo at 2.71–3.32 Å", "ang_off_its_site": 0.06, "host_atoms_that_moved_over_0.3_bonds": 0, "Lowdin_charge_e": 0.09, "moment_added_to_the_cell_muB": 0.0, "atoms": ["Nb 0.00 0.00 0.00", "Mo -1.27 2.21 0.93", "Mo 0.34 -2.42 -1.20", "Mo 1.53 2.13 -0.77", "Mo -0.05 0.02 -2.74", "Mo -0.05 0.03 2.74", "Mo 0.33 -2.41 1.54", "Mo -2.83 0.13 -0.99", "Mo -2.00 -2.19 0.71", "Mo -1.27 2.20 -1.79", "Mo 1.52 2.10 1.96", "Mo -2.82 0.14 1.73", "Mo 3.09 0.05 1.21", "Mo 3.09 0.05 -1.51", "Mo 2.62 -2.34 -0.33", "Mo -2.00 -2.18 -2.00"]}, "in_the_perfect_crystal": {"nearest_atoms": "14 Mo at 2.73–3.14 Å", "ang_off_its_site": 0.0, "host_atoms_that_moved_over_0.3_bonds": 0, "Lowdin_charge_e": 0.05, "moment_added_to_the_cell_muB": 0.0, "atoms": ["Nb 0.00 0.00 0.00", "Mo 1.29 -2.23 -0.91", "Mo -2.57 0.00 -0.91", "Mo -1.29 2.23 0.91", "Mo 2.57 0.00 0.91", "Mo -1.29 -2.23 0.91", "Mo 1.29 2.23 -0.91", "Mo 0.00 0.00 -2.73", "Mo 0.00 0.00 2.73", "Mo -2.56 0.00 1.81", "Mo 2.56 0.00 -1.81", "Mo -1.28 -2.22 -1.81", "Mo 1.28 -2.22 1.81", "Mo -1.28 2.22 -1.81", "Mo 1.28 2.22 1.81"]}}, "run_times": ["PBEsol relaxation of the host alone in the dipole's cell, with a search for lower electronic states, in our DFT code (609 atoms): 175 s on one H200.", "a search of a defect's sites and shapes, with the learned potential PET-MAD, 2 runs (216 to 609 atoms): 61 to 80 s each on 16 vCPUs (AMD EPYC, Intel Xeon).", "PBEsol relaxation of the defect in the dipole's cell, with a search for lower electronic states, in our DFT code, 5 runs (609 atoms): 159 to 180 s each on one H100.", "PBEsol single point of the host alone in the dipole's cell, on a finer mesh, in our DFT code (609 atoms): 94 s on one H100.", "PBEsol single point of the defect in the dipole's cell, on a finer mesh, in our DFT code (609 atoms): 91 s on one H100.", "r²SCAN single point of the defect in the dipole's cell, with a search for lower electronic states, in our DFT code (609 atoms): 254 s on one H100.", "r²SCAN single point of the host alone in the dipole's cell, with a search for lower electronic states, in our DFT code (609 atoms): 256 s on one H100.", "RPBE single point of the defect in the dipole's cell, with a search for lower electronic states, in our DFT code (609 atoms): 143 s on one H100.", "RPBE single point of the host alone in the dipole's cell, with a search for lower electronic states, in our DFT code (609 atoms): 140 s on one H200.", "PBEsol relaxation of the host alone in the perfect supercell, with a search for lower electronic states, in our DFT code (216 atoms): 694 s on 16 vCPUs (AMD EPYC).", "PBEsol relaxation of the defect in the perfect supercell, with a search for lower electronic states, in our DFT code (216 atoms): 928 s on 16 vCPUs (AMD EPYC).", "PBEsol single point of the host alone in the perfect supercell, on a finer mesh, in our DFT code (216 atoms): 24 s on one H100.", "PBEsol single point of the defect in the perfect supercell, on a finer mesh, in our DFT code (216 atoms): 22 s on one H200.", "r²SCAN single point of the defect in the perfect supercell, with a search for lower electronic states, in our DFT code (216 atoms): 1,368 s on 16 vCPUs (AMD EPYC).", "r²SCAN single point of the host alone in the perfect supercell, with a search for lower electronic states, in our DFT code (216 atoms): 1,395 s on 16 vCPUs (AMD EPYC).", "RPBE single point of the defect in the perfect supercell, with a search for lower electronic states, in our DFT code (216 atoms): 828 s on 16 vCPUs (AMD EPYC).", "RPBE single point of the host alone in the perfect supercell, with a search for lower electronic states, in our DFT code (216 atoms): 748 s on 16 vCPUs (AMD EPYC)."]}